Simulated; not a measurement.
{"material": "amorphous Si₅₉Al₄₁ oxynitride with 40% N", "family": "silicate, aluminate and oxynitride glasses", "design": {"Al": 41, "Mg": 0, "Sr": 0, "La": 0, "Y": 0, "Sc": 0, "Ta": 0, "Ti": 0, "nitrogen": 40}, "nominal_atomic_percent": {"Si": 23.64, "Al": 16.43, "O": 35.96, "N": 23.97}, "method": "One small cell of this glass, which a learned potential quenched from the melt. r²SCAN in the DFT code relaxed the atoms without spin, in a cell whose volume the potential had set, and HSE06 was run on the result. A gap lies between a cell's highest filled and lowest empty levels at Γ, so tail and defect states count. The formation energy is from the elements' crystals and O₂ and N₂ molecules, with no correction. The quench is many orders of magnitude faster than any real melt's, and the glass has no hydrogen or pores, so a deposited film may be denser or lighter. This composition may crystallise, unmix or lose nitrogen when it is really melted.", "check_against_measurements": "None of these values has been checked against measurements.", "atoms_in_the_cell": {"Al": 13, "N": 19, "O": 29, "Si": 19}, "shows_crystalline_order": false, "formation_energy_ev_per_atom": -2.17, "r2scan_gap_ev": 3.48, "hse06_gap_ev": 4.402, "relaxation": {"converged": true, "steps": 5, "energy_change_ev": -0.105, "largest_force_left_ev_per_angstrom": 0.038}, "structure_from_the_learned_potential": {"cubic_cell_side_angstrom": 9.88, "positions_angstrom": {"Al": [[5.966, 4.649, 4.838], [7.919, 9.276, 0.583], [8.841, 3.69, 5.596], [5.627, 9.332, 2.021], [6.159, 6.499, 0.549], [3.737, 6.679, 8.542], [9.731, 6.5, 6.621], [8.247, 9.757, 4.01], [0.944, 9.758, 1.897], [8.837, 8.749, 7.288], [2.844, 1.569, 7.283], [3.368, 0.223, 3.681], [3.326, 7.553, 1.878]], "N": [[5.867, 0.489, 7.257], [0.6, 1.199, 0.695], [3.227, 0.161, 5.858], [0.057, 0.349, 3.465], [6.391, 2.613, 9.299], [9.357, 2.667, 8.966], [3.476, 8.385, 7.841], [7.769, 4.614, 4.115], [8.245, 9.657, 5.877], [5.543, 6.37, 8.718], [0.663, 7.994, 7.163], [6.613, 4.855, 1.32], [1.345, 0.632, 7.829], [2.379, 5.367, 8.229], [8.833, 6.065, 2.366], [2.324, 1.854, 3.043], [1.689, 3.845, 0.836], [4.826, 5.953, 4.274], [7.761, 2.592, 6.71]], "O": [[2.442, 3.1, 6.658], [2.98, 4.328, 3.209], [7.06, 7.408, 4.051], [5.228, 3.119, 4.462], [0.199, 4.727, 6.62], [6.643, 2.518, 2.203], [4.29, 3.17, 1.234], [4.84, 0.933, 2.833], [7.794, 4.776, 8.473], [6.885, 1.171, 4.487], [2.427, 5.483, 5.528], [6.469, 5.238, 6.362], [7.724, 7.452, 0.374], [9.061, 3.394, 1.791], [6.094, 0.064, 0.215], [9.425, 6.739, 4.947], [4.731, 8.656, 3.626], [2.63, 9.185, 2.164], [0.177, 2.884, 4.675], [5.083, 7.698, 1.394], [9.741, 8.491, 1.209], [8.111, 7.036, 7.412], [3.967, 1.431, 8.656], [0.297, 6.071, 0.054], [7.4, 9.466, 2.345], [5.441, 8.08, 6.001], [2.913, 6.531, 0.442], [2.525, 6.828, 3.22], [8.731, 9.752, 8.852]], "Si": [[1.922, 4.594, 6.794], [2.843, 3.242, 2.047], [1.786, 5.356, 9.826], [0.233, 2.877, 0.651], [8.005, 4.53, 2.297], [0.14, 1.033, 8.94], [1.969, 9.01, 7.226], [4.549, 9.226, 6.748], [5.897, 3.351, 0.942], [3.161, 5.651, 4.085], [5.548, 1.141, 8.857], [5.856, 2.013, 3.515], [9.214, 6.954, 1.005], [8.297, 6.321, 3.954], [5.465, 7.476, 4.507], [7.806, 3.149, 8.366], [0.833, 1.759, 3.81], [7.195, 1.027, 6.226], [6.849, 5.928, 7.748]]}}, "structure_relaxed_by_dft": {"cubic_cell_side_angstrom": 9.88, "positions_angstrom": {"Al": [[5.966, 4.652, 4.832], [7.93, 9.287, 0.582], [8.822, 3.677, 5.584], [5.621, 9.341, 2.014], [6.154, 6.512, 0.528], [3.74, 6.693, 8.541], [9.738, 6.491, 6.605], [8.26, 9.757, 4.034], [0.97, 9.766, 1.907], [8.862, 8.742, 7.288], [2.836, 1.569, 7.319], [3.373, 0.214, 3.716], [3.332, 7.542, 1.906]], "N": [[5.857, 0.497, 7.263], [0.565, 1.186, 0.703], [3.235, 0.153, 5.85], [0.086, 0.313, 3.493], [6.395, 2.609, 9.3], [9.36, 2.671, 8.96], [3.469, 8.379, 7.825], [7.76, 4.609, 4.096], [8.255, 9.666, 5.891], [5.549, 6.361, 8.701], [0.667, 7.98, 7.148], [6.591, 4.86, 1.304], [1.342, 0.613, 7.832], [2.37, 5.376, 8.223], [8.812, 6.075, 2.359], [2.296, 1.847, 3.008], [1.682, 3.835, 0.828], [4.825, 5.957, 4.267], [7.756, 2.595, 6.716]], "O": [[2.409, 3.086, 6.672], [2.981, 4.343, 3.185], [7.068, 7.41, 4.066], [5.236, 3.112, 4.485], [0.182, 4.72, 6.604], [6.651, 2.531, 2.211], [4.293, 3.156, 1.249], [4.838, 0.952, 2.862], [7.791, 4.777, 8.48], [6.915, 1.191, 4.489], [2.438, 5.468, 5.535], [6.513, 5.256, 6.336], [7.737, 7.459, 0.364], [9.047, 3.417, 1.771], [6.092, 0.072, 0.224], [9.434, 6.74, 4.931], [4.744, 8.65, 3.609], [2.652, 9.188, 2.181], [0.14, 2.864, 4.647], [5.081, 7.703, 1.379], [9.75, 8.494, 1.212], [8.121, 7.037, 7.406], [3.951, 1.433, 8.704], [0.304, 6.079, 0.059], [7.406, 9.472, 2.345], [5.431, 8.086, 5.987], [2.925, 6.504, 0.465], [2.513, 6.851, 3.257], [8.732, 9.764, 8.85]], "Si": [[1.914, 4.583, 6.792], [2.837, 3.238, 2.044], [1.791, 5.356, 9.825], [0.221, 2.871, 0.65], [7.983, 4.537, 2.288], [0.143, 1.034, 8.933], [1.966, 9.004, 7.214], [4.551, 9.218, 6.75], [5.896, 3.339, 0.936], [3.161, 5.652, 4.089], [5.532, 1.149, 8.855], [5.868, 2.024, 3.53], [9.222, 6.964, 1.008], [8.295, 6.313, 3.952], [5.472, 7.477, 4.498], [7.807, 3.155, 8.365], [0.824, 1.748, 3.799], [7.191, 1.03, 6.243], [6.864, 5.929, 7.737]]}}, "run_times": ["a learned potential's quench at 7 K/ps in LAMMPS, 4 melts to a run, 4 runs (397 to 402 atoms): 5,567 to 5,626 s each on 4 vCPUs (AMD EPYC).", "a learned potential's quench of 6 small cells in LAMMPS (80 atoms): 333 s on 4 vCPUs (AMD EPYC).", "r²SCAN relaxation, 6 runs (80 to 82 atoms): 13 to 34 s each on 16 vCPUs (AMD EPYC).", "r²SCAN single point, 6 runs (80 to 82 atoms): 6 to 8 s each on 16 vCPUs (AMD EPYC).", "HSE06 single point, 6 runs (80 to 82 atoms): 11 to 17 s each on 16 vCPUs (AMD EPYC)."]}